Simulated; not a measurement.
{"series": "Adsorption of Ta(NtBu)(NEt2)3 on monoclinic HfO₂(-111)", "what_changes": "how the surface is ended", "about": "These values are gathered from the members' own records, and the series may have further members that aren't given here. A pair of members is compared in the methods that have both. The methods disagree on it if two put it in opposite orders, each by more than any stated margin, and it's otherwise too close to tell if one is within that margin. Signs are counted likewise. A percentage is null where the mean size is within the margin. Agreement between methods doesn't show that they're right.", "quantities": [{"quantity": "adsorption energy, in eV", "methods_and_checks": ["Plane-wave PAW DFT, with one adsorbate in a periodic slab's cell. A learned potential proposed the poses, r²SCAN+rVV10 relaxed the best, and the other functionals took its lowest structure, which they relaxed again on metals and left as it was elsewhere, so another form may be lower in them. Each value is for the lowest structure found in which the adsorbate stays whole, counted from the clean slab and the free adsorbate, and is negative for binding. A member that reacted in every start, or in effect in its lowest structure, is missing. Reactions weren't searched for and no barrier was calculated, so a member with no remark on a lower product may be only metastable too. Members can also differ in their cell, as each one's coverage shows, and unlike surfaces in their slab's thickness and in how fully they're ended."], "members": [{"member": "bare monoclinic HfO₂(-111)", "note": "0.6 per nm²; Ta bonded to the surface's O at 2.20 Å; its class is unchecked against measurements", "r²SCAN+rVV10": -2.84, "rev-vdW-DF2": -2.12, "RPBE-D3": -2.19, "HSE06-D3": -2.99, "ωB97M-V": -3.17}, {"member": "chlorinated monoclinic HfO₂(-111), with 2.3 terminal Cl and 6.9 bridging Cl per nm²", "note": "0.6 per nm²; no bond to the surface; its class is unchecked against measurements", "r²SCAN+rVV10": -0.98, "rev-vdW-DF2": -0.88, "RPBE-D3": -0.97, "HSE06-D3": -1.22, "ωB97M-V": -1.15}, {"member": "fluorinated monoclinic HfO₂(-111), with 18.3 F per nm²", "note": "0.6 per nm²; N bonded to the surface's Hf at 2.14 Å, with 3 Hf–O and 3 Hf–F bonds of the slab opened; counted from a metastable form of the clean slab; its class is unchecked against measurements", "r²SCAN+rVV10": -1.71, "rev-vdW-DF2": -1.53, "RPBE-D3": -1.92, "HSE06-D3": -1.96, "ωB97M-V": -1.72}, {"member": "hydroxylated monoclinic HfO₂(-111), with 2.3 terminal OH and 2.3 bridging OH per nm²", "note": "0.6 per nm²; H partly bonded to the surface's Hf at 2.61 Å, hydrogen-bonded; the search also met a lower product of a reaction, at -1.85 eV in r²SCAN+rVV10; its class is unchecked against measurements", "r²SCAN+rVV10": -1.57, "rev-vdW-DF2": -1.18, "RPBE-D3": -1.43, "HSE06-D3": -1.81, "ωB97M-V": -1.69}, {"member": "hydroxylated monoclinic HfO₂(-111), with 2.3 terminal OH, 2.3 bridging OH and 2.3 H₂O per nm²", "note": "0.6 per nm²; hydrogen-bonded; its class is unchecked against measurements", "r²SCAN+rVV10": -1.35, "rev-vdW-DF2": -1.1, "RPBE-D3": -1.31, "HSE06-D3": -1.55, "ωB97M-V": -1.38}], "agreement": {"margin": 0.05, "all methods": {"on_each_member's_sign": {"agree": 5, "disagree": 0}, "on_each_pair's_order": {"agree": 9, "disagree": 0, "too_close_to_tell": 1}}, "rev-vdW-DF2 against r²SCAN+rVV10": {"on_each_member's_sign": {"agree": 5, "disagree": 0}, "on_each_pair's_order": {"agree": 10, "disagree": 0}, "mean_difference": 0.328, "mean_absolute_difference_as_percent_of_the_mean_size": 19.4, "mean_absolute_difference_in_changes_between_members_as_percent_of_their_mean_size": 35.5}, "RPBE-D3 against r²SCAN+rVV10": {"on_each_member's_sign": {"agree": 5, "disagree": 0}, "on_each_pair's_order": {"agree": 10, "disagree": 0}, "mean_difference": 0.126, "mean_absolute_difference_as_percent_of_the_mean_size": 12.4, "mean_absolute_difference_in_changes_between_members_as_percent_of_their_mean_size": 45.3}, "HSE06-D3 against r²SCAN+rVV10": {"on_each_member's_sign": {"agree": 5, "disagree": 0}, "on_each_pair's_order": {"agree": 10, "disagree": 0}, "mean_difference": -0.216, "mean_absolute_difference_as_percent_of_the_mean_size": 12.8, "mean_absolute_difference_in_changes_between_members_as_percent_of_their_mean_size": 5.9}, "ωB97M-V against r²SCAN+rVV10": {"on_each_member's_sign": {"agree": 5, "disagree": 0}, "on_each_pair's_order": {"agree": 9, "disagree": 0, "too_close_to_tell": 1}, "mean_difference": -0.132, "mean_absolute_difference_as_percent_of_the_mean_size": 7.8, "mean_absolute_difference_in_changes_between_members_as_percent_of_their_mean_size": 19.1}}}]}